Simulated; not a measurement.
{"formula": "Ca2RhAg3", "space_group": "R-3m", "property": "plasma frequency and Fermi velocity", "method": {"name": "r²SCAN", "program": "The DFT code and BoltzTraP2 26.3.1", "known_error": "In our tests on 28 metals, its plasma frequencies missed the measured ones by 13% in the median and were mostly too high, most of all in the magnets Fe and FeSn, at 1.7 and 2.6 times the measured."}, "notes": ["BoltzTraP2 interpolated the bands from 1313 irreducible k-points. The sums over the Fermi surface are at 300 K, without spin–orbit coupling. The plasma frequency is Drude's, unscreened. All electrons are taken to have one mean free path λ, which isn't calculated. Correlations that make electrons heavier are left out."], "structure": {"cell": {"a": 5.505, "c": 14.012}, "sites": [["Ca", "6c", 0, 0, 0.3715], ["Rh", "3a", 0, 0, 0], ["Ag", "9d", 0.5, 0, 0.5]], "relaxed_in": "r²SCAN", "starting_structure": "a guess, made by putting other elements into another crystal's structure, and relaxing or resizing it with learned potentials"}, "values": {"plasma_frequency_eV": 4.47, "rms_fermi_velocity_1e5_m_per_s": 6.47, "resistivity_times_mean_free_path_1e-16_ohm_m2": 16.6, "lowest_plasma_frequency_eV": 4.39, "highest_plasma_frequency_eV": 4.51, "resistivity_times_mean_free_path_along_best_axis_1e-16_ohm_m2": 16.6, "resistivity_times_mean_free_path_along_worst_axis_1e-16_ohm_m2": 16.7}, "ground_state": {"method": "r²SCAN", "program": "dft", "energy_above_hull_meV_per_atom": 28, "magnetic_order": "none"}, "notes_on_the_results": {"notes": ["The plasma frequency is 4.51 eV in the ab plane and 4.39 along c, with a root mean square of 4.47. On their own k-mesh, these sums have 0.37 states per eV and atom at the Fermi level.", "The resistivity times λ is 16.6 × 10⁻¹⁶ Ω m² in the ab plane and 16.7 along c, with a harmonic mean of 16.6."]}, "run_times": {"this_property": ["r²SCAN single point with band energies, 2 runs (6 atoms, 7×7×7 k-mesh): 12 s (bands at 85 k-points) and 12 s (bands at 189 k-points) on 4 vCPUs (AMD EPYC).", "r²SCAN single point with band energies, 5 runs (6 atoms, 7×7×7 k-mesh): from 9 s (bands at 320 k-points) to 14 s (bands at 1,313 k-points) on 16 vCPUs (AMD EPYC), summing to 54 s.", "BoltzTraP2, band interpolation and Boltzmann transport, 4 runs (6 atoms, 4 bands): from 8 s (85 irreducible k-points) to 21 s (1,313 irreducible k-points) on 4 vCPUs (AMD EPYC), summing to 47 s.", "Together these used 19 vCPU-minutes."]}}